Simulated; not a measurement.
{"property": "how strain changes a point defect's energies", "host": "rhombohedral LaAlO3", "formula": "LaAlO3", "defect": "N on a site of O paired with Si on a site of Al", "symbol": "N_O–Si_Al", "method": "Plane-wave PAW DFT, in a supercell of 160 sites with one k-point away from Γ, Gaussian smearing of 0.01 eV and no symmetry, at 0 K and without vibrations, dispersion or spin–orbit coupling. Each charge starts from its own lowest site, structure and spin, which a search of many sites, rebonded shapes and random moves had found in r²SCAN and HSE06, without strain and with an older build. HSE06 relaxed the atoms to 0.005 eV/Å without strain, and to 0.01 at each strain of the series. DD-r²SCAN and r²SCAN each moved the atoms again, without strain. Each method has its own lattice and elastic constants, and its cutoff's middle is 510 eV in HSE06, 570 eV in DD-r²SCAN and 570 eV in r²SCAN. DD-r²SCAN is a dielectric-dependent global hybrid on r²SCAN, whose 22.6% of exact exchange is the inverse of r²SCAN's optical permittivity. Each relaxed cell was searched for lower electronic states, with an open shell's net spin held. A strained one starts from the unstrained structure and magnetic order, so another form may come lower under strain. Dipoles come from the stress less the perfect supercell's, averaged over the defect's own symmetry. Charged formation energies have Kumagai and Oba's correction, with r²SCAN's static permittivity and its slope in the strain. Their dipoles take the band edge's own slope, in place of the program's estimated offset.", "known_error": "Against measurements, and as a share of their mean size, HSE06 missed the volumes of 12 dopants in Si, Ge, GaAs and diamond by 20% on average, the pressure shifts of 16 levels in Si, Ge, GaAs and InP by 19%, and the traceless dipoles of 6 defects in Si and diamond by 26%, with every clear sign right. Most of those levels' shifts are largely the band's own. No other host was checked, and so no oxide or nitride.", "definitions": "Strain and stress are positive in tension. The conventional cell's a lies along x and its b in the plane of x and y, and tensors are listed as xx, yy, zz, yz, xz and xy. The elastic dipole is minus the formation energy's slope in the strain, with the atoms' chemical potentials fixed. The relaxation volume is that energy's slope in the pressure, where 1 Å³ is 6.24 meV/GPa. It's the crystal's change of volume at a fixed number of sites. An atom's listed neighbours are only its nearest, and may leave out bonds that are over about a tenth longer. A charged defect's values depend on where its electrons go, and have the Fermi level tied to the valence band's top unless they name the conduction band. Where a strain splits either edge, dipoles and slopes take its mean, while the series takes the highest valence state and the lowest conduction one. Under biaxial strain the crystal is a film on the named plane with a free face, and under uniaxial stress a bar along the named direction with free sides, both by linear elasticity. Slopes are for the printed orientation under each equivalent plane or direction. The series takes at each sign the one that lowers the energy most, as if the defect could turn. Each charge is oriented and turned by itself, so the difference of two charges' printed slopes needn't be a level's. The values hold only for the printed form and its copies under the host's symmetry. Any form on an unlike site or along an unlike bond wasn't strained, though it can lie close in energy and have slopes of the other sign.", "notes": ["This host's stress is far from linear in a strain of 1%, so its elastic constants, and the volumes and slopes that rest on them, are rough.", "By the search it can also take the charge +5, at which it wasn't strained.", "All the methods share a supercell and k-point that needn't have the host's symmetry. Where an unpaired electron has nearly equal orbitals to choose from, that can pick one or turn the dipole.", "At a biaxial strain of -2% in HSE06, the charge +4 may have changed its form, as an atom moved 0.41 Å and its energy is 222 meV higher than the stresses account for.", "At a uniaxial strain of +1% in HSE06, the charge +4 may have changed its form, as its energy is 18 meV higher than the stresses account for.", "The series has no value for the charge +1 at a biaxial strain of -2% and a biaxial strain of -1%, since the whole supercell distorted, so the strained host may not be stable around it.", "At a biaxial strain of -2% in HSE06, the charge 0 may have changed its form, as its energy is 233 meV higher than the stresses account for.", "The series has no value for the charge 0 at a biaxial strain of -1%, since the whole supercell distorted, so the strained host may not be stable around it."], "host_crystal": {"space_group": "R-3c", "a_b_c_Å": {"HSE06": [5.359, 5.359, 13.07], "DD-r²SCAN": [5.341, 5.341, 13.046], "r²SCAN": [5.369, 5.369, 13.111]}, "volume_per_atom_Å3": {"HSE06": 10.83, "DD-r²SCAN": 10.74, "r²SCAN": 10.91}, "bulk_modulus_GPa": {"HSE06": 200, "DD-r²SCAN": 211, "r²SCAN": 200}, "elastic_constants_in_HSE06_GPa": {"C11": 333, "C12": 166, "C13": 95, "C14": 47, "C24": -47, "C33": 425, "C44": 115, "C56": 47, "C66": 83}, "band_gap_eV": {"HSE06": 5.46, "DD-r²SCAN": 6.22, "r²SCAN": 4.39}, "gap_under_pressure_meV_per_GPa": {"HSE06": -9.1, "DD-r²SCAN": -8.3, "r²SCAN": -5.9}, "dipole_to_add_per_unit_charge_for_the_conduction_band_in_HSE06_eV": [-3.9, -3.9, 2.6, 0.0, 0.0, 0.0]}, "states": [{"charge": 4, "net_spin_μB": 0, "structure_in_HSE06": {"point_group_within_0.1_Å": "1", "in_words": "One N lies between the sites, with 2 O at 1.42 to 1.44 Å, 1 Si at 1.72 Å and 1 La at 2.50 Å. One Si has 3 O at 1.60 Å and 1 N at 1.72 Å, and lies 0.62 Å from a site of Al, which in the perfect crystal has 6 neighbours at a mean 1.90 Å. A site of O, which in the perfect crystal has 6 neighbours at a mean 2.42 Å, is empty, with 1 N at 1.54 Å, 1 Al at 2.07 Å, 1 Si at 2.26 Å, 1 La at 2.63 Å and 3 La at 2.85 to 3.00 Å from its middle. The host's other largest moves are O by 0.44 Å.", "nearest_atoms_Å": ["Si 1.16 0.42 -0.06", "N -0.39 0.02 -0.68", "O -0.56 1.18 -1.48", "O 0.17 -1.04 -1.48", "O 1.76 -0.79 0.78", "O 2.15 0.85 -1.24", "O 0.85 1.66 0.90", "Al -2.13 -1.43 1.93", "La -2.22 -1.46 -1.53", "La -2.14 1.83 0.75", "La 0.68 0.21 3.12", "La 0.65 -3.05 0.76"]}, "Bader_charges_and_volumes_in_HSE06": "N -0.54 e and 9.6 Å³; Si +3.28 e and 2.6 Å³; the perfect host's Al +2.59 e and 3.1 Å³; the perfect host's La +2.19 e and 16.3 Å³; the perfect host's O -1.59 e and 11.6 Å³", "elastic_dipole_eV": {"HSE06": [17.4, 18.5, 21.3, 3.9, 6.3, 10.8], "DD-r²SCAN": [18.9, 19.0, 20.8, 4.4, 7.1, 10.6], "r²SCAN": [18.2, 18.5, 20.4, 4.3, 6.6, 10.3]}, "relaxation_volume_Å3": {"HSE06": 15.2, "DD-r²SCAN": 14.8, "r²SCAN": 15.2}, "relaxation_volume_with_the_Fermi_level_at_the_conduction_band_Å3": {"HSE06": 9.4, "DD-r²SCAN": 9.5, "r²SCAN": 11.4}, "slopes_of_the_formation_energy": {"meV_per_%_of_biaxial_strain": {"(0 0 1)": {"HSE06": -264, "DD-r²SCAN": -288, "r²SCAN": -276}}, "meV_per_%_of_strain_under_uniaxial_stress": {"[1 0 0]": {"HSE06": -25, "DD-r²SCAN": -40, "r²SCAN": -32}, "[1 1 0]": {"HSE06": -185, "DD-r²SCAN": -184, "r²SCAN": -178}, "[0 1 0]": {"HSE06": 36, "DD-r²SCAN": 21, "r²SCAN": 24}}}}, {"charge": 1, "net_spin_μB": 1, "structure_in_HSE06": {"point_group_within_0.04_Å": "1", "in_words": "One N has 1 Si at 1.83 Å, 1 Al at 2.01 Å and 3 La at 2.60 to 2.72 Å, and lies on a site of O, which in the perfect crystal has 6 neighbours at a mean 2.42 Å. One Si has 5 O at 1.78 to 1.84 Å and 1 N at 1.83 Å, and lies on a site of Al, which in the perfect crystal has 6 neighbours at a mean 1.90 Å. The largest moments, in μB, are 0.66 on N.", "nearest_atoms_Å": ["N 0.05 0.75 0.53", "Si -0.07 -0.75 -0.53", "O -0.23 -2.19 -1.57", "O 1.10 -1.58 0.54", "O -1.25 0.18 -1.53", "O -1.47 -1.39 0.48", "O 1.31 -0.17 -1.59", "Al -0.08 2.39 1.68", "La 2.65 0.85 0.56", "La -0.10 -0.71 2.79", "La -0.05 2.42 -1.62"]}, "Bader_charges_and_volumes_in_HSE06": "N -1.60 e and 12.2 Å³; Si +3.29 e and 2.6 Å³", "elastic_dipole_eV": {"HSE06": [-4.0, -2.6, -2.3, 0.3, -2.2, 1.8], "DD-r²SCAN": [-4.0, -2.7, -2.2, 0.4, -2.1, 1.8], "r²SCAN": [-3.8, -2.7, -2.2, 0.2, -2.2, 1.8]}, "relaxation_volume_Å3": {"HSE06": -2.4, "DD-r²SCAN": -2.3, "r²SCAN": -2.3}, "relaxation_volume_with_the_Fermi_level_at_the_conduction_band_Å3": {"HSE06": -3.8, "DD-r²SCAN": -3.6, "r²SCAN": -3.3}, "slopes_of_the_formation_energy": {"meV_per_%_of_biaxial_strain": {"(0 0 1)": {"HSE06": 56, "DD-r²SCAN": 58, "r²SCAN": 55}}, "meV_per_%_of_strain_under_uniaxial_stress": {"[1 0 0]": {"HSE06": 25, "DD-r²SCAN": 26, "r²SCAN": 23}, "[1 1 0]": {"HSE06": -30, "DD-r²SCAN": -28, "r²SCAN": -29}, "[0 1 0]": {"HSE06": 42, "DD-r²SCAN": 43, "r²SCAN": 43}}}}, {"charge": 0, "net_spin_μB": 0, "structure_in_HSE06": {"point_group_within_0.1_Å": "1", "in_words": "One N has 1 Si at 1.79 Å, 1 Al at 1.95 Å and 4 La at 2.50 to 2.77 Å, and lies on a site of O, which in the perfect crystal has 6 neighbours at a mean 2.42 Å. One Si has 1 N at 1.79 Å and 5 O at 1.83 to 1.85 Å, and lies on a site of Al, which in the perfect crystal has 6 neighbours at a mean 1.90 Å.", "nearest_atoms_Å": ["Si -0.60 0.41 -0.51", "N 0.59 -0.43 0.52", "O -0.50 1.96 0.47", "O 0.70 1.06 -1.63", "O -0.83 -1.04 -1.61", "O -2.03 -0.15 0.50", "O -1.83 1.30 -1.57", "Al 2.04 -1.11 1.63", "La -0.60 -2.63 0.56", "La -0.59 0.41 2.71", "La 2.04 -1.10 -1.58", "La 2.04 1.93 0.57"]}, "Bader_charges_and_volumes_in_HSE06": "N -2.12 e and 12.7 Å³; Si +3.27 e and 2.7 Å³", "elastic_dipole_eV": {"HSE06": [-3.2, -5.0, -2.7, -0.9, 1.6, -1.4], "DD-r²SCAN": [-3.3, -5.1, -2.7, -0.9, 1.6, -1.4], "r²SCAN": [-3.2, -4.7, -2.7, -0.8, 1.4, -1.1]}, "relaxation_volume_Å3": {"HSE06": -2.9, "DD-r²SCAN": -2.8, "r²SCAN": -2.8}, "slopes_of_the_formation_energy": {"meV_per_%_of_biaxial_strain": {"(0 0 1)": {"HSE06": 70, "DD-r²SCAN": 72, "r²SCAN": 67}}, "meV_per_%_of_strain_under_uniaxial_stress": {"[1 0 0]": {"HSE06": -5, "DD-r²SCAN": -2, "r²SCAN": -2}, "[1 1 0]": {"HSE06": 53, "DD-r²SCAN": 53, "r²SCAN": 47}, "[0 1 0]": {"HSE06": -3, "DD-r²SCAN": -1, "r²SCAN": 0}}}}], "levels": [{"transition": "(+4/+1)", "above_the_valence_band_eV": {"HSE06": 1.26, "DD-r²SCAN": 1.53, "r²SCAN": 0.37}, "growth_of_its_distance_from_the_valence_band_meV_per_GPa": {"HSE06": -37, "DD-r²SCAN": -36, "r²SCAN": -36}, "growth_of_its_distance_from_the_conduction_band_meV_per_GPa": {"HSE06": 28, "DD-r²SCAN": 27, "r²SCAN": 30}}, {"transition": "(+1/0)", "above_the_valence_band_eV": {"HSE06": 1.71, "DD-r²SCAN": 2.28, "r²SCAN": 1.04}, "growth_of_its_distance_from_the_valence_band_meV_per_GPa": {"HSE06": -3, "DD-r²SCAN": -4, "r²SCAN": -3}, "growth_of_its_distance_from_the_conduction_band_meV_per_GPa": {"HSE06": -6, "DD-r²SCAN": -5, "r²SCAN": -3}}], "agreement_of_the_methods": "Each of the defect's volumes and slopes has 3 methods. Of the 18 that aren't close to zero, they agree on every sign, and their range is a median 8% of the largest size. They agree on the order of the charges' volumes.", "series_in_HSE06": {"hydrostatic_pressure": {"volume_change_%": [-1.5, 0.0, 1.5], "pressure_GPa": [3.1, 0.0, -2.89], "band_gap_eV": [5.426, 5.456, 5.486], "charge_+4": {"change_in_formation_energy_meV": [281, 0, -285], "the_same_at_the_conduction_band_meV": [161, 0, -166], "mean_distance_from_N_to_its_2_nearest_O_Å": [1.429, 1.429, 1.429], "mean_distance_from_Si_to_its_3_nearest_O_Å": [1.594, 1.597, 1.601]}, "charge_+1": {"change_in_formation_energy_meV": [-45, 0, 43], "the_same_at_the_conduction_band_meV": [-75, 0, 72], "mean_distance_from_N_to_its_1_nearest_Si_Å": [1.824, 1.832, 1.839], "mean_distance_from_Si_to_its_5_nearest_O_Å": [1.803, 1.811, 1.818]}, "charge_0": {"change_in_formation_energy_meV": [-56, 0, 55], "mean_distance_from_N_to_its_1_nearest_Si_Å": [1.779, 1.786, 1.792], "mean_distance_from_Si_to_its_1_nearest_N_Å": [1.779, 1.786, 1.792]}, "(+4/+1)_above_the_valence_band_eV": [1.148, 1.257, 1.366], "(+1/0)_above_the_valence_band_eV": [1.702, 1.713, 1.725]}, "biaxial_strain_on_(0 0 1)": {"strain_%": [-2.0, -1.0, 0.0, 1.0, 2.0], "stress_GPa": [-9.81, -4.72, 0.0, 4.4, 8.5], "volume_change_per_unit_strain": 1.55, "band_gap_eV": [5.244, 5.36, 5.456, 5.516, 5.526], "rise_of_the_valence_top_beyond_its_mean_slope_meV": [13, 3, 0, 23, 87], "charge_+4": {"change_in_formation_energy_meV": [696, 216, 0, -203, -276], "the_same_at_the_conduction_band_meV": [-153, -169, 0, 36, 3], "mean_distance_from_N_to_its_2_nearest_O_Å": [1.427, 1.426, 1.429, 1.433, 1.435], "mean_distance_from_Si_to_its_3_nearest_O_Å": [1.589, 1.593, 1.597, 1.602, 1.606]}, "charge_+1": {"change_in_formation_energy_meV": [null, null, 0, 72, 174], "the_same_at_the_conduction_band_meV": [null, null, 0, 132, 244], "mean_distance_from_N_to_its_1_nearest_Si_Å": [null, null, 1.832, 1.841, 1.852], "mean_distance_from_Si_to_its_5_nearest_O_Å": [null, null, 1.811, 1.819, 1.827]}, "charge_0": {"change_in_formation_energy_meV": [-102, null, 0, 70, 138], "mean_distance_from_N_to_its_1_nearest_Si_Å": [1.775, null, 1.786, 1.793, 1.8], "mean_distance_from_Si_to_its_1_nearest_N_Å": [1.775, null, 1.786, 1.793, 1.8]}, "(+4/+1)_above_the_valence_band_eV": [null, null, 1.257, 1.348, 1.407], "(+1/0)_above_the_valence_band_eV": [null, null, 1.713, 1.711, 1.677]}, "uniaxial_stress_along_[1 0 0]_unless_another_is_named": {"strain_%": [-1.0, 0.0, 1.0], "stress_GPa": [-2.82, 0.0, 3.0], "volume_change_per_unit_strain": 0.34, "band_gap_eV": [4.99, 5.456, 5.163], "rise_of_the_valence_top_beyond_its_mean_slope_meV": [78, 0, 32], "charge_+4": {"direction": ["[0 1 0]", null, "[1 1 0]"], "change_in_formation_energy_meV": [321, 0, -7], "the_same_at_the_conduction_band_meV": [-1544, 0, -1179], "mean_distance_from_N_to_its_2_nearest_O_Å": [1.426, 1.429, 1.429], "mean_distance_from_Si_to_its_3_nearest_O_Å": [1.595, 1.597, 1.598]}, "charge_+1": {"direction": ["[0 1 0]", null, "[1 1 0]"], "change_in_formation_energy_meV": [32, 0, 16], "the_same_at_the_conduction_band_meV": [-434, 0, -277], "mean_distance_from_N_to_its_1_nearest_Si_Å": [1.828, 1.832, 1.838], "mean_distance_from_Si_to_its_5_nearest_O_Å": [1.81, 1.811, 1.812]}, "charge_0": {"direction": ["[1 1 0]", null, "[1 0 0]"], "change_in_formation_energy_meV": [-48, 0, 4], "mean_distance_from_N_to_its_1_nearest_Si_Å": [1.791, 1.786, 1.791], "mean_distance_from_Si_to_its_1_nearest_N_Å": [1.791, 1.786, 1.791]}, "(+4/+1)_above_the_valence_band_eV": [1.16, 1.257, 1.264], "(+1/0)_above_the_valence_band_eV": [1.633, 1.713, 1.701]}}, "run_times": ["HSE06 relaxation and search for lower states of the perfect supercell, in the DFT code (160 atoms): 37 s on one H200.", "HSE06 relaxation and search for lower states, in the DFT code, 4 runs (160 atoms): 34 to 42 s each on one H100.", "HSE06 relaxations and searches for lower states under strain of the perfect supercell, in the DFT code, 5 runs (160 atoms): 50 to 96 s each on one H200.", "HSE06 relaxations and searches for lower states under strain, in the DFT code, 3 runs (160 atoms): 208 to 342 s each on one H100.", "DD-r²SCAN relaxation and search for lower states of the perfect supercell, in the DFT code (160 atoms): 49 s on one H200.", "DD-r²SCAN relaxation and search for lower states, in the DFT code, 3 runs (160 atoms): 41 to 65 s each on one H100.", "r²SCAN relaxation and search for lower states of the perfect supercell, in the DFT code (160 atoms): 339 s on 8 vCPUs (AMD EPYC).", "r²SCAN relaxation and search for lower states, in the DFT code, 3 runs (160 atoms): 267 to 407 s each on 8 vCPUs (AMD EPYC 9755)."]}